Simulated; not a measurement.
{"material": "R32 Ga₇Te₁₀(01-12) on Pnma LaYO₃(100)", "family": "junctions of semiconductors and insulators", "design": {"substrate": "LaYO3", "film": "Ga7Te10", "fit": 1}, "method": "One abrupt interface between two stoichiometric slabs in vacuum, at 0 K, with the film strained to the substrate. Indices are on the axes of each space group's standard setting. Each crystal was relaxed beforehand in r²SCAN+rVV10 in VASP. The learned potential PET-MAD ranked its faces and endings, and with D3 chose the arrangement, and but for magnetic metals and some other magnets set the film's thinning and inner displacements and each slab's far face, which DFT holds as they are. r²SCAN+rVV10 in our DFT code (PAW, 480 eV, dipole correction) relaxed up to 6 Å on each side of the interface, and the same atoms of each slab alone, for up to three pairs of endings. The values are those of the pair with the highest work of separation less the cost of its two cuts, which is the potential's less what the bare slabs gain in DFT. Band edges are those of the unstrained bulk crystals in HSE06, plus any spin–orbit shift from r²SCAN in VASP, lined up by the atoms' potentials in each slab's middle, and followed to the interface along any field there.", "check_against_measurements": {"summary": "The valence offsets were compared with published measurements on 103 pairs, whatever face was measured, and the conduction offsets on 40, many of them derived from measured gaps. They were 0.91 and 0.93 eV off (root mean square). Half of the valence offsets were within 0.38 eV, but 19 missed by over 1 eV, and the worst by 3.9 eV. Sorted afterwards, those with a face that is said to be made neutral by a partly filled plane, or with a warning of a field, did no better than predicting no change, and those with a gap of over 6 eV were about 1.2 eV off. The work and the dipole are unchecked. About a fifth of the library was added after this comparison: most of its magnets, ordered alloys and semimetals, every crystal of over 24 atoms, and those with Pr, Nd or a noble gas.", "properties": {"valence offset": {"bar": "missed, with a mean error in a change of 0.92 eV, against a bar of 0.35 and 1.76 for predicting no change", "least_change_taken_as_resolved": "0.95 eV"}, "conduction offset": {"bar": "missed, with a mean error in a change of 0.70 eV, against a bar of 0.35 and 1.42 for predicting no change", "least_change_taken_as_resolved": "0.95 eV"}}}, "warnings": ["Only those faces of Ga₇Te₁₀ that have small cells were tried, so it may have one of lower energy.", "Nothing tests how far the two crystals would react in time, or whether this interface could be grown. Other faces, endings or oxygen contents can give very different values."], "caution": "Some of these results are doubtful; see the notes after them.", "substrate": {"formula": "LaYO3", "space_group": "Pnma", "lattice_lengths_A": [6.075, 8.487, 5.868], "face": "(100)", "cells_in_the_ending": 1, "outer_planes_before_relaxing": "O₂, LaO at 0.8 Å, Y₂ at 1.2 Å, LaO at 1.5 Å", "on_the_relaxed_bare_face": "each element's outermost atom lies at a depth of 0.0 Å for O, 0.6 Å for La and 0.8 Å for Y", "hse06_gap_eV": 6.36, "r2scan_rvv10_gap_without_spin_orbit_coupling_eV": 4.99, "spin_orbit_coupling_included": true, "bare_ionisation_energy_eV": 6.53, "bare_electron_affinity_eV": 0.17}, "film": {"formula": "Ga7Te10", "space_group": "R32", "lattice_lengths_A": [14.383, 14.383, 17.891], "face": "(01-12)", "cells_in_the_ending": 1, "outer_planes_before_relaxing": "Te, Ga₂Te at 0.7 Å, GaTe at 1.1 Å, Te₂ at 1.6 Å (the cut goes through a plane of Te₂, and leaves it partly filled, with Te)", "on_the_relaxed_bare_face": "each element's outermost atom lies at a depth of 0.0 Å for Te and 1.3 Å for Ga", "note": "The lattice lengths are the unstrained crystal's, and the bare levels the strained film's.", "hse06_gap_eV": 1.49, "r2scan_rvv10_gap_without_spin_orbit_coupling_eV": 1.15, "spin_orbit_coupling_included": true, "bare_ionisation_energy_eV": 5.61, "bare_electron_affinity_eV": 4.13}, "fit": "1 cell of Ga₇Te₁₀(01-12) on 3 of LaYO₃(100), with [01-1-1] along [01-1], in 149.4 Å² and 316 atoms; the film is strained by +1.9% and −0.3% in the plane and −0.3% along its normal", "values": {"valence_offset_eV": 2.31, "conduction_offset_eV": -2.56, "work_of_separation_J_per_m2": 0.84, "shortest_distance_across_A": 1.85, "interface_dipole_eV": 1.4, "alignment": "straddling (type I), with the lower conduction edge in Ga₇Te₁₀ and the higher valence edge in Ga₇Te₁₀"}, "standard_errors": {"valence_offset_eV": 0.05, "conduction_offset_eV": 0.05, "interface_dipole_eV": 0.05}, "definitions": {"valence_offset_eV": "The film's valence edge less the substrate's.", "conduction_offset_eV": "The film's conduction edge less the substrate's.", "work_of_separation_J_per_m2": "The energy to part the interface into two relaxed slabs, with the film still strained.", "shortest_distance_across_A": "The shortest distance between an atom of the substrate and one of the film.", "interface_dipole_eV": "How far joining raises the film's levels against the substrate's, from where a common vacuum level puts them.", "standard_errors": "Rough allowances for tied endings, a field in a slab, charge in r²SCAN's bands or a semimetal's gap on the k-mesh. They aren't statistical, and leave out the method's own error."}, "search": ["the learned potential PET-MAD, with D3's dispersion, relaxed 32 placings, and has a work of separation of 0.87 J/m² for this one", "LaYO₃ ends, before relaxing and in one cell of its face, in O₂, LaO at 0.8 Å, Y₂ at 1.2 Å, LaO at 1.5 Å", "Ga₇Te₁₀ ends, before relaxing and in one cell of its face, in Te, Ga₂Te at 0.7 Å, GaTe at 1.1 Å, Te₂ at 1.6 Å (the cut goes through a plane of Te₂, and leaves it partly filled, with Te)", "Ga₇Te₁₀ is chiral, and the search may have laid it in either hand"], "other_endings": [], "bonding": "shortest distance across 1.85 Å (Ga–O, the film's atom first); contacts within 1.17 times their covalent radii and 0.7 Å of both atoms' shortest: Ga–O 2.0 per nm² at 1.85–1.86 Å, Te–Y 2.7 per nm² at 3.27–3.53 Å, Ga–Y 0.7 per nm² at 3.38 Å, Te–La 4.0 per nm² at 3.47–3.87 Å", "structure": {"cell_A": [[5.868, 8.487, 0.0], [-11.735, 8.487, 0.0], [0.0, 0.0, 60.48]], "symbols": "O O O La Y Y La O O O O O O La Y Y La O O O O O O La Y Y La O O O O O O La Y Y La O O O O O O La Y Y La O O O O O O La Y Y La O O O O O O La Y Y La O O O O O O La Y Y La O O O O O O La Y Y La O O O O O O La Y Y La O O O O O O La Y Y La O O O O O O La Y Y La O O O O O O La Y Y La O O O O O O La Y Y La O O O O O O La Y Y La O O O O O O La Y Y La O O O O O O La Y Y La O O O O O O La Y Y La O O O Te Ga Ga Te Ga Te Te Te Te Ga Te Te Te Ga Te Ga Ga Ga Ga Te Ga Te Te Te Ga Te Te Te Te Ga Te Ga Ga Te Te Ga Ga Te Ga Te Te Te Te Ga Te Te Te Ga Te Ga Ga Ga Ga Te Ga Te Te Te Ga Te Te Te Te Ga Te Ga Ga Te Te Ga Ga Te Ga Te Te Te Te Ga Te Te Te Ga Te Ga Ga Ga Ga Te Ga Te Te Te Ga Te Te Te Te Ga Te Ga Ga Te Te Ga Ga Te Ga Te Te Te Te Ga Te Te Te Ga Te Ga Ga Ga Ga Te Ga Te Te Te Ga Te Te Te Te Ga Te Ga Ga Te", "substrate_atoms": 180, "positions_from_the_learned_potential_A": [[-0.75, 12.59, 6.9], [-0.75, 8.62, 6.89], [-3.59, 10.61, 7.36], [-5.92, 14.85, 7.54], [-2.77, 8.58, 7.75], [-2.77, 12.63, 7.76], [0.06, 10.61, 7.85], [-8.16, 6.36, 7.97], [-4.6, 13.36, 8.92], [-10.47, 7.86, 8.91], [-1.86, 12.18, 9.63], [-1.86, 9.03, 9.63], [-5.1, 10.61, 10.3], [-3.07, 14.85, 10.39], [-5.84, 8.5, 10.71], [-5.84, 12.72, 10.71], [-2.85, 10.61, 11.07], [-6.59, 6.37, 11.01], [-4.06, 13.32, 11.91], [-9.93, 7.9, 11.91], [-1.13, 12.14, 12.59], [-1.13, 9.07, 12.59], [-3.7, 10.61, 13.41], [-5.77, 14.85, 13.47], [-2.93, 8.49, 13.77], [-2.93, 12.73, 13.77], [-0.09, 10.61, 14.07], [-8.04, 6.37, 14.14], [-4.74, 13.32, 14.95], [-10.61, 7.9, 14.95], [-1.81, 12.14, 15.63], [-1.81, 9.07, 15.63], [-5.1, 10.61, 16.45], [-3.03, 14.85, 16.51], [-5.87, 8.49, 16.81], [-5.87, 12.73, 16.81], [-2.84, 10.61, 17.11], [-6.63, 6.37, 17.17], [-4.06, 13.32, 17.99], [-9.93, 7.9, 17.99], [-1.13, 12.14, 18.67], [-1.13, 9.07, 18.67], [-3.65, 10.61, 19.52], [-5.81, 14.81, 19.51], [-2.91, 8.48, 19.86], [-2.92, 12.75, 19.84], [-0.13, 10.62, 20.19], [-8.04, 6.36, 20.25], [-4.85, 13.19, 20.9], [-10.66, 7.89, 20.92], [-1.66, 12.12, 21.63], [-1.67, 9.2, 21.6], [-5.16, 10.57, 22.53], [-8.74, 6.42, 22.68], [-5.71, 8.37, 22.85], [-5.77, 12.84, 22.85], [-2.96, 10.75, 23.01], [-6.52, 6.35, 23.18], [-3.67, 12.97, 23.54], [-9.89, 8.21, 23.9], [-6.62, 12.59, 6.9], [-6.62, 8.62, 6.89], [-9.45, 10.61, 7.36], [-0.05, 6.36, 7.54], [-8.63, 8.58, 7.75], [-8.63, 12.63, 7.76], [-5.81, 10.61, 7.85], [3.57, 6.36, 7.97], [1.27, 4.88, 8.92], [1.27, 7.86, 8.91], [-7.73, 12.18, 9.63], [-7.73, 9.03, 9.63], [0.77, 2.12, 10.3], [2.8, 6.37, 10.39], [-11.71, 8.5, 10.71], [0.03, 4.23, 10.71], [-8.71, 10.61, 11.07], [-6.59, 14.85, 11.01], [1.81, 4.83, 11.91], [1.81, 7.9, 11.91], [-6.99, 12.14, 12.59], [-6.99, 9.07, 12.59], [-9.56, 10.61, 13.41], [0.09, 6.37, 13.47], [-8.8, 8.49, 13.77], [2.93, 4.24, 13.77], [-5.96, 10.61, 14.07], [3.7, 6.37, 14.14], [1.13, 4.83, 14.95], [1.13, 7.9, 14.95], [-7.68, 12.14, 15.63], [-7.68, 9.07, 15.63], [0.76, 2.12, 16.45], [2.84, 6.37, 16.51], [0.0, 0.0, 16.81], [0.0, 4.24, 16.81], [-8.71, 10.61, 17.11], [-6.63, 14.85, 17.17], [1.81, 4.83, 17.99], [1.81, 7.9, 17.99], [-6.99, 12.14, 18.67], [-6.99, 9.07, 18.67], [-9.45, 10.6, 19.43], [0.08, 6.36, 19.57], [-8.76, 8.47, 19.87], [-8.77, 12.74, 19.91], [-5.95, 10.63, 20.17], [3.66, 6.36, 20.34], [0.89, 4.56, 20.73], [1.15, 7.89, 21.14], [-7.49, 11.95, 21.63], [-7.67, 8.92, 21.88], [0.88, 2.07, 22.19], [2.93, 6.57, 22.84], [-11.72, 8.49, 22.68], [0.17, 4.25, 22.77], [-8.81, 10.69, 23.15], [-6.56, 14.89, 23.13], [2.24, 4.53, 23.37], [1.71, 8.23, 24.44], [-0.75, 4.11, 6.9], [5.12, 8.62, 6.89], [2.28, 10.61, 7.36], [-5.92, 6.36, 7.54], [3.1, 8.58, 7.75], [-2.77, 4.14, 7.76], [0.06, 2.12, 7.85], [-2.29, 6.36, 7.97], [-4.6, 4.88, 8.92], [-4.6, 7.86, 8.91], [-1.86, 3.69, 9.63], [4.01, 9.03, 9.63], [0.77, 10.61, 10.3], [-3.07, 6.37, 10.39], [0.03, 8.5, 10.71], [-5.84, 4.23, 10.71], [-2.85, 2.12, 11.07], [-0.72, 6.37, 11.01], [-4.06, 4.83, 11.91], [-4.06, 7.9, 11.91], [-1.13, 3.66, 12.59], [4.74, 9.07, 12.59], [2.17, 10.61, 13.41], [-5.77, 6.37, 13.47], [2.93, 8.49, 13.77], [-2.93, 4.24, 13.77], [-0.09, 2.12, 14.07], [-2.17, 6.37, 14.14], [-4.74, 4.83, 14.95], [-4.74, 7.9, 14.95], [-1.81, 3.66, 15.63], [4.06, 9.07, 15.63], [0.76, 10.61, 16.45], [-3.03, 6.37, 16.51], [0.0, 8.49, 16.81], [0.0, 12.73, 16.81], [-2.84, 2.12, 17.11], [-0.76, 6.37, 17.17], [-4.06, 4.83, 17.99], [-4.06, 7.9, 17.99], [-1.13, 3.66, 18.67], [4.74, 9.07, 18.67], [2.2, 10.59, 19.48], [-5.76, 6.34, 19.54], [2.94, 8.49, 19.91], [-2.93, 4.18, 19.84], [0.04, 2.19, 20.01], [-2.21, 6.33, 20.18], [-4.76, 4.79, 21.03], [-4.8, 7.94, 20.95], [-1.81, 3.65, 21.8], [3.87, 8.97, 21.96], [0.71, 10.58, 22.57], [-2.87, 6.09, 22.54], [-0.04, 8.43, 22.89], [-5.78, 4.29, 22.92], [-3.0, 2.25, 23.32], [-0.61, 6.3, 22.87], [-3.8, 4.37, 23.76], [-3.46, 8.18, 23.59], [1.71, 6.91, 53.59], [-1.0, 10.61, 52.49], [1.11, 1.89, 52.73], [-2.19, 12.94, 52.79], [-4.66, 12.79, 51.93], [1.51, 10.95, 52.4], [-6.1, 14.8, 52.36], [-8.23, 8.58, 51.99], [-2.26, 8.49, 52.1], [-0.06, 7.06, 51.85], [-1.29, 4.75, 51.29], [2.68, 4.03, 51.18], [-5.18, 6.54, 50.67], [-10.34, 7.66, 50.79], [-5.12, 10.81, 50.35], [-1.32, 13.49, 50.25], [-7.82, 10.43, 50.16], [1.12, 10.27, 49.93], [0.54, 3.46, 49.83], [1.48, 7.69, 49.66], [-3.15, 5.42, 49.53], [-0.34, 0.99, 50.0], [-1.28, 11.13, 49.01], [-3.32, 14.61, 48.88], [-5.01, 12.6, 48.33], [-7.16, 14.12, 48.29], [-3.26, 3.13, 48.17], [-2.33, 7.39, 47.9], [-8.16, 9.8, 47.66], [0.27, 6.99, 47.43], [0.55, 4.31, 47.29], [0.23, 12.09, 47.04], [-8.61, 12.25, 47.04], [-4.14, 11.07, 46.46], [-6.1, 6.05, 46.42], [-6.69, 14.98, 45.82], [-3.64, 6.46, 45.8], [3.69, 8.77, 45.6], [1.1, 8.16, 45.42], [-4.23, 15.34, 45.19], [-0.17, 10.5, 44.96], [-2.37, 4.38, 44.67], [-7.91, 12.94, 44.56], [-5.78, 11.34, 44.49], [-7.08, 9.05, 44.0], [-3.2, 8.24, 43.86], [0.72, 2.34, 43.46], [-4.51, 3.51, 43.36], [0.86, 6.71, 43.19], [4.56, 9.27, 43.12], [-1.73, 6.23, 42.86], [-4.69, 14.68, 42.76], [-5.39, 7.6, 42.51], [-4.27, 12.08, 42.41], [-8.99, 9.76, 42.27], [-6.16, 5.13, 42.18], [4.66, 6.97, 41.78], [2.68, 10.44, 41.63], [0.99, 8.43, 41.14], [-1.2, 9.92, 41.05], [-9.07, 7.46, 40.93], [-8.14, 11.72, 40.66], [-2.23, 5.64, 40.42], [-5.54, 11.32, 40.19], [-5.26, 8.64, 40.05], [-5.58, 16.42, 39.79], [-2.68, 8.09, 39.8], [1.79, 6.91, 39.21], [-0.17, 1.89, 39.18], [-0.76, 10.82, 38.57], [-9.45, 10.79, 38.56], [-2.11, 13.1, 38.35], [-4.71, 12.49, 38.18], [1.7, 11.19, 37.95], [-5.98, 14.83, 37.71], [-8.18, 8.71, 37.43], [-1.98, 8.78, 37.32], [0.14, 7.18, 37.24], [-1.15, 4.89, 36.75], [2.72, 4.08, 36.61], [-5.08, 6.67, 36.22], [-10.32, 7.85, 36.11], [-4.94, 11.04, 35.95], [-1.24, 13.6, 35.87], [-7.53, 10.56, 35.61], [1.24, 10.53, 35.52], [0.54, 3.44, 35.26], [1.66, 7.92, 35.17], [-3.06, 5.6, 35.02], [-0.23, 0.98, 34.94], [-1.14, 11.3, 34.54], [-3.12, 14.77, 34.39], [-4.82, 12.76, 33.9], [-7.01, 14.25, 33.81], [-3.14, 3.31, 33.69], [-2.21, 7.57, 33.41], [-8.04, 9.97, 33.17], [0.39, 7.16, 32.94], [0.67, 4.49, 32.8], [0.35, 12.26, 32.55], [-8.49, 12.42, 32.55], [-4.01, 11.24, 31.97], [-5.97, 6.22, 31.93], [-6.57, 15.15, 31.33], [-3.52, 6.64, 31.31], [3.82, 8.95, 31.11], [1.22, 8.34, 30.93], [-4.11, 15.52, 30.7], [-0.05, 10.68, 30.47], [-2.25, 4.58, 30.15], [-7.81, 13.14, 30.06], [-5.68, 11.56, 30.05], [-6.95, 9.23, 29.83], [-3.09, 8.45, 29.4], [0.8, 2.35, 29.2], [-4.42, 3.7, 28.86], [1.02, 7.07, 28.44], [4.67, 9.33, 28.55], [-1.54, 6.52, 28.42], [-4.56, 14.77, 28.32], [-5.38, 7.69, 28.3], [-4.12, 12.22, 28.03], [-8.79, 9.94, 28.05], [-6.02, 5.28, 27.57], [-6.73, 15.63, 27.0], [2.73, 10.63, 27.1], [1.15, 8.67, 26.15], [-1.15, 10.02, 25.78], [-8.61, 7.5, 26.87], [-8.23, 11.82, 26.34], [-2.15, 5.81, 26.05], [-5.61, 11.82, 25.85], [-5.39, 9.07, 26.02], [-10.62, 8.47, 25.58], [-3.04, 8.13, 25.4], [-0.12, 2.22, 25.28]], "relaxed_positions_A": [[-0.75, 12.59, 6.9], [-0.75, 8.62, 6.89], [-3.59, 10.61, 7.36], [-5.92, 14.85, 7.54], [-2.77, 8.58, 7.75], [-2.77, 12.63, 7.76], [0.06, 10.61, 7.85], [-8.16, 6.36, 7.97], [-4.6, 13.36, 8.92], [-10.47, 7.86, 8.91], [-1.86, 12.18, 9.63], [-1.86, 9.03, 9.63], [-5.1, 10.61, 10.3], [-3.07, 14.85, 10.39], [-5.84, 8.5, 10.71], [-5.84, 12.72, 10.71], [-2.85, 10.61, 11.07], [-6.59, 6.37, 11.01], [-4.06, 13.32, 11.91], [-9.93, 7.9, 11.91], [-1.13, 12.14, 12.59], [-1.13, 9.07, 12.59], [-3.7, 10.61, 13.41], [-5.77, 14.85, 13.47], [-2.93, 8.49, 13.77], [-2.93, 12.73, 13.77], [-0.09, 10.61, 14.07], [-8.04, 6.37, 14.14], [-4.74, 13.32, 14.95], [-10.61, 7.9, 14.95], [-1.81, 12.14, 15.63], [-1.81, 9.07, 15.63], [-5.1, 10.61, 16.45], [-3.03, 14.85, 16.51], [-5.87, 8.49, 16.81], [-5.87, 12.73, 16.81], [-2.84, 10.61, 17.11], [-6.63, 6.37, 17.17], [-4.06, 13.32, 17.99], [-9.93, 7.9, 17.99], [-1.13, 12.14, 18.67], [-1.13, 9.07, 18.67], [-3.65, 10.62, 19.57], [-5.81, 14.81, 19.51], [-2.91, 8.48, 19.85], [-2.92, 12.75, 19.83], [-0.12, 10.62, 20.19], [-8.04, 6.36, 20.23], [-4.81, 13.23, 20.96], [-10.66, 7.89, 20.92], [-1.69, 12.17, 21.66], [-1.66, 9.18, 21.61], [-5.23, 10.56, 22.61], [-8.77, 6.35, 22.64], [-5.72, 8.34, 22.85], [-5.8, 12.84, 22.85], [-2.99, 10.74, 22.99], [-6.56, 6.34, 23.18], [-3.75, 12.94, 23.63], [-9.89, 8.15, 23.89], [-6.62, 12.59, 6.9], [-6.62, 8.62, 6.89], [-9.45, 10.61, 7.36], [-0.05, 6.36, 7.54], [-8.63, 8.58, 7.75], [-8.63, 12.63, 7.76], [-5.81, 10.61, 7.85], [3.57, 6.36, 7.97], [1.27, 4.88, 8.92], [1.27, 7.86, 8.91], [-7.73, 12.18, 9.63], [-7.73, 9.03, 9.63], [0.77, 2.12, 10.3], [2.8, 6.37, 10.39], [-11.71, 8.5, 10.71], [0.03, 4.23, 10.71], [-8.71, 10.61, 11.07], [-6.59, 14.85, 11.01], [1.81, 4.83, 11.91], [1.81, 7.9, 11.91], [-6.99, 12.14, 12.59], [-6.99, 9.07, 12.59], [-9.56, 10.61, 13.41], [0.09, 6.37, 13.47], [-8.8, 8.49, 13.77], [2.93, 4.24, 13.77], [-5.96, 10.61, 14.07], [3.7, 6.37, 14.14], [1.13, 4.83, 14.95], [1.13, 7.9, 14.95], [-7.68, 12.14, 15.63], [-7.68, 9.07, 15.63], [0.76, 2.12, 16.45], [2.84, 6.37, 16.51], [0.0, 0.0, 16.81], [0.0, 4.24, 16.81], [-8.71, 10.61, 17.11], [-6.63, 14.85, 17.17], [1.81, 4.83, 17.99], [1.81, 7.9, 17.99], [-6.99, 12.14, 18.67], [-6.99, 9.07, 18.67], [-9.44, 10.59, 19.46], [0.08, 6.36, 19.56], [-8.76, 8.46, 19.86], [-8.77, 12.75, 19.9], [-5.97, 10.61, 20.17], [3.66, 6.37, 20.32], [0.92, 4.58, 20.75], [1.15, 7.92, 21.13], [-7.48, 11.95, 21.6], [-7.66, 8.91, 21.86], [0.86, 2.07, 22.22], [2.9, 6.58, 22.81], [-11.72, 8.47, 22.68], [0.18, 4.25, 22.78], [-8.8, 10.66, 23.11], [-6.59, 14.89, 23.14], [2.26, 4.51, 23.36], [1.72, 8.27, 24.46], [-0.75, 4.11, 6.9], [5.12, 8.62, 6.89], [2.28, 10.61, 7.36], [-5.92, 6.36, 7.54], [3.1, 8.58, 7.75], [-2.77, 4.14, 7.76], [0.06, 2.12, 7.85], [-2.29, 6.36, 7.97], [-4.6, 4.88, 8.92], [-4.6, 7.86, 8.91], [-1.86, 3.69, 9.63], [4.01, 9.03, 9.63], [0.77, 10.61, 10.3], [-3.07, 6.37, 10.39], [0.03, 8.5, 10.71], [-5.84, 4.23, 10.71], [-2.85, 2.12, 11.07], [-0.72, 6.37, 11.01], [-4.06, 4.83, 11.91], [-4.06, 7.9, 11.91], [-1.13, 3.66, 12.59], [4.74, 9.07, 12.59], [2.17, 10.61, 13.41], [-5.77, 6.37, 13.47], [2.93, 8.49, 13.77], [-2.93, 4.24, 13.77], [-0.09, 2.12, 14.07], [-2.17, 6.37, 14.14], [-4.74, 4.83, 14.95], [-4.74, 7.9, 14.95], [-1.81, 3.66, 15.63], [4.06, 9.07, 15.63], [0.76, 10.61, 16.45], [-3.03, 6.37, 16.51], [0.0, 8.49, 16.81], [0.0, 12.73, 16.81], [-2.84, 2.12, 17.11], [-0.76, 6.37, 17.17], [-4.06, 4.83, 17.99], [-4.06, 7.9, 17.99], [-1.13, 3.66, 18.67], [4.74, 9.07, 18.67], [2.19, 10.59, 19.5], [-5.76, 6.34, 19.53], [2.94, 8.5, 19.9], [-2.93, 4.18, 19.84], [0.04, 2.19, 20.01], [-2.21, 6.33, 20.16], [-4.76, 4.78, 21.02], [-4.78, 7.94, 20.97], [-1.8, 3.67, 21.78], [3.88, 8.99, 21.93], [0.71, 10.59, 22.57], [-2.84, 6.11, 22.52], [-0.03, 8.45, 22.89], [-5.77, 4.3, 22.9], [-2.99, 2.25, 23.3], [-0.58, 6.31, 22.88], [-3.79, 4.38, 23.73], [-3.48, 8.17, 23.61], [1.75, 6.94, 53.65], [-0.97, 10.63, 52.56], [1.15, 1.91, 52.8], [-2.15, 12.96, 52.85], [-4.62, 12.81, 52.0], [1.55, 10.97, 52.46], [-6.07, 14.82, 52.42], [-8.19, 8.6, 52.05], [-2.22, 8.51, 52.17], [-0.03, 7.08, 51.92], [-1.26, 4.77, 51.36], [2.71, 4.05, 51.25], [-5.14, 6.56, 50.74], [-10.3, 7.68, 50.85], [-5.08, 10.83, 50.41], [-1.28, 13.51, 50.32], [-7.78, 10.45, 50.23], [1.16, 10.29, 50.0], [0.58, 3.48, 49.9], [1.52, 7.72, 49.73], [-3.11, 5.44, 49.6], [-0.3, 1.01, 50.07], [-1.24, 11.15, 49.07], [-3.28, 14.63, 48.95], [-4.97, 12.62, 48.4], [-7.13, 14.14, 48.36], [-3.22, 3.15, 48.24], [-2.29, 7.41, 47.97], [-8.12, 9.82, 47.73], [0.3, 7.01, 47.5], [0.58, 4.33, 47.36], [0.27, 12.11, 47.11], [-8.57, 12.27, 47.11], [-4.1, 11.09, 46.52], [-6.06, 6.07, 46.49], [-6.65, 15.0, 45.88], [-3.61, 6.48, 45.87], [3.73, 8.79, 45.67], [1.14, 8.18, 45.49], [-4.19, 15.36, 45.26], [-0.13, 10.52, 45.02], [-2.34, 4.4, 44.74], [-7.87, 12.96, 44.63], [-5.75, 11.36, 44.55], [-7.04, 9.07, 44.06], [-3.17, 8.26, 43.92], [0.76, 2.36, 43.53], [-4.47, 3.54, 43.42], [0.9, 6.73, 43.26], [4.6, 9.29, 43.18], [-1.69, 6.25, 42.92], [-4.65, 14.71, 42.83], [-5.35, 7.62, 42.57], [-4.23, 12.1, 42.48], [-8.95, 9.78, 42.33], [-6.12, 5.16, 42.25], [4.7, 6.99, 41.85], [2.72, 10.46, 41.7], [1.03, 8.45, 41.21], [-1.16, 9.94, 41.12], [-9.03, 7.48, 41.0], [-8.1, 11.74, 40.73], [-2.2, 5.66, 40.48], [-5.5, 11.34, 40.25], [-5.22, 8.66, 40.11], [-5.54, 16.44, 39.86], [-2.64, 8.11, 39.86], [1.83, 6.93, 39.28], [-0.13, 1.91, 39.24], [-0.72, 10.84, 38.64], [-9.41, 10.81, 38.62], [-2.07, 13.12, 38.42], [-4.67, 12.52, 38.24], [1.74, 11.21, 38.02], [-5.94, 14.85, 37.78], [-8.14, 8.73, 37.49], [-1.94, 8.81, 37.38], [0.18, 7.2, 37.31], [-1.11, 4.91, 36.82], [2.76, 4.1, 36.68], [-5.04, 6.7, 36.28], [-10.28, 7.87, 36.18], [-4.91, 11.06, 36.01], [-1.21, 13.63, 35.94], [-7.49, 10.59, 35.68], [1.27, 10.55, 35.58], [0.57, 3.46, 35.33], [1.7, 7.94, 35.24], [-3.02, 5.62, 35.09], [-0.19, 1.0, 35.0], [-1.1, 11.32, 34.61], [-3.08, 14.8, 34.45], [-4.78, 12.79, 33.96], [-6.97, 14.28, 33.88], [-3.1, 3.33, 33.75], [-2.17, 7.59, 33.48], [-8.0, 9.99, 33.24], [0.43, 7.18, 33.01], [0.71, 4.51, 32.87], [0.39, 12.28, 32.62], [-8.45, 12.44, 32.62], [-3.98, 11.26, 32.03], [-5.94, 6.24, 32.0], [-6.53, 15.18, 31.39], [-3.48, 6.66, 31.38], [3.85, 8.97, 31.18], [1.26, 8.36, 31.0], [-4.07, 15.54, 30.77], [-0.01, 10.7, 30.53], [-2.19, 4.61, 30.22], [-7.78, 13.17, 30.13], [-5.65, 11.59, 30.12], [-6.93, 9.28, 29.87], [-3.03, 8.47, 29.48], [0.87, 2.4, 29.22], [-4.35, 3.7, 28.94], [1.02, 7.08, 28.48], [4.71, 9.37, 28.6], [-1.54, 6.52, 28.44], [-4.54, 14.81, 28.39], [-5.33, 7.74, 28.42], [-4.0, 12.25, 28.14], [-8.74, 9.96, 28.05], [-6.01, 5.33, 27.8], [-6.71, 15.65, 27.09], [2.75, 10.64, 27.16], [1.16, 8.69, 26.18], [-1.15, 10.03, 25.84], [-8.62, 7.55, 26.88], [-8.14, 11.84, 26.31], [-2.22, 5.78, 26.1], [-5.51, 11.7, 26.03], [-5.37, 9.01, 26.07], [-10.63, 8.46, 25.57], [-2.99, 8.13, 25.4], [-0.09, 2.23, 25.34]], "largest_force_eV_per_A": 0.052}, "notes_on_the_results": {"warnings": ["The slab of Ga₇Te₁₀ carries a field, by which its levels are put 0.33 eV lower at the interface than in its middle. The values are less sure for that.", "Alone, the slab of Ga₇Te₁₀ has states deep in its gap, as a face that isn't fully reconstructed does. Its bare levels, the dipole and the work may therefore be far from a real surface's, and so may the line-up where the crystals hardly bond.", "The joined cell has next to no gap in r²SCAN, so the offsets depend on how the states there are filled.", "Alone, the slab of Ga₇Te₁₀ has rearranged, moving an atom of Ga by 1.4 Å. Its bare levels are that slab's, and the work is measured against it."]}, "run_times": ["structure search with the learned potential PET-MAD and D3 (316 atoms): 528 s on 16 vCPUs (Intel Xeon).", "r²SCAN+rVV10 potentials and edges of a bulk crystal in our DFT code, 2 runs (20 to 34 atoms): 8 to 32 s each on 16 vCPUs (AMD EPYC, Intel Xeon).", "HSE06 band edges of a bulk crystal in our DFT code, 2 runs (20 to 34 atoms): 29 to 57 s each on 60 vCPUs (AMD EPYC).", "r²SCAN+rVV10 relaxation of a slab in our DFT code, 2 runs (316 atoms): 4,454 to 4,512 s each on 60 vCPUs (Intel Xeon).", "r²SCAN+rVV10 single point of a slab in our DFT code (316 atoms): 1,150 s on 60 vCPUs (Intel Xeon).", "r²SCAN+rVV10 relaxation of a slab in our DFT code, 2 runs (136 to 180 atoms): 285 to 594 s each on 16 vCPUs (AMD EPYC).", "r²SCAN+rVV10 single point of a slab in our DFT code, 2 runs (136 to 180 atoms): 216 to 227 s each on 16 vCPUs (Intel Xeon)."]}